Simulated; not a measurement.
{"reaction": "Ir(acac)(CO)2 + PH3 → IrH(acac)(PH2)(CO)2", "what": "Oxidative addition in the gas: the metal inserts into the P–H bond of PH3.", "abbreviations": {"acac": "acetylacetonate, C5H7O2"}, "about": "One reaction of two uncharged molecules in the gas. The first is a precursor for atomic layer or chemical vapour deposition, a fragment of one or the product of its earlier exchanges, and the other a co-reactant, etchant, by-product or radical that it may meet. Such reactions run where doses overlap, and are only analogues of those on a surface. The reaction was listed by rule, so the same pair may react faster in another way, and its molecules may never have been made. Each is taken as a monomer, though some, such as BH3 and many of Al's, dimerise. Formulas show which atoms are joined, and no multiple bonds.", "method": {"program": "PySCF 2.15.1, in Gaussian basis sets with density fitting. Elements beyond Kr have scalar-relativistic core potentials, and lighter ones no relativity.", "search": "The learned potential OrbMol-v2 searched each molecule's shapes, conformers and spins. It sought the path from random guesses with the bonds half made, and by drawing the free molecules together, and followed each saddle down on both sides. Isomers of one complex are taken to interconvert freely.", "structures": "The lowest few forms of each molecule and the lowest path's saddles were relaxed in ωB97X-D3(BJ), in def2-TZVP with def2-SVP on C and H. So were that path's intermediates, and the reactants' complex and the deepest one where the potential binds them by over 34 kJ/mol, in one whole spin. That functional also gave the harmonic vibrations (by finite differences), the dipoles, the Mayer bond orders and the Hirshfeld charges, whose free atoms are spherical, spin-restricted Hartree–Fock ones.", "energies": "Single points on those structures in def2-TZVPD, with no counterpoise correction. ωB97M-V is the main method, and each molecule has the spin that is lowest in it. Open shells are unrestricted, and so is a singlet saddle, pair's complex or molecule with a partly filled d shell, where ωB97X-D3(BJ) finds that lower. Those states were tested for stability only in that functional, from which the others start. The d⁰ molecules of Cr, Ru and Os were tested too, unless a doubt says otherwise, but are taken as open shells only where all four functionals prefer that by 8 kJ/mol or more, since exact exchange favours it. Other singlet molecules are restricted and untested. r²SCAN has no exact exchange, and usually puts barriers too low. Spin–orbit coupling is left out, but for the levels of free O, OH and halogen atoms, which are from separate first-order PBE0 runs in our DFT code.", "thermal_terms": "Ideal gases at 1 bar, of rigid rotors with unscaled harmonic vibrations, each in one conformer. The entropy of modes under about 100 cm⁻¹ is damped by Grimme's formula. All the methods share these terms.", "rates": "Transition-state theory from the free reactants over each saddle, with Eckart's tunnelling. That is in series with their meeting, as hard spheres 5 Å across, and with the products' parting, by detailed balance with such a meeting (or for a single product, with its falling apart at kT/h). They're forward rates, in the limit of high pressure, with any complex in a steady state. An error of 10 kJ/mol changes one eightfold at 300 °C. The shared entropies' error can be tenfold too, and isn't in the spread."}, "known_errors": ["Against measurements on small molecules, ωB97M-V missed three of our five marks. Its reaction enthalpies are off by 7 kJ/mol on average (8%) in 27 cases with no transition metal, which passed, and by 20 (24%) in 14 with one, which missed. Its 16 rates of abstraction are off threefold on average, which passed. Its 12 other rates are off twentyfold, and their changes between like cases by 106%, which missed. The worst are its only two of transition metals: Ti(NMe2)4 with NH3 is ten million times too slow, for no known reason, and Fe(CO)4 with H2, which changes spin, 20,000 times too fast. Its 20 activation energies are off by 7 kJ/mol (42%), which missed. In that order CCSD(T), which lacks that Ti case, is off by 6%, 16%, elevenfold, eightfold and 21%. Four more cases have no calculated rate. Nearly all the rates are of silanes and germanes, and none is of Mo, W, Ru, Rh or Ir, nor of an exchange between centres, a silylation, an addition to an oxo or a transfer of O.", "In 47 random cases with a rate, most of them small, a separate search from other random starts gave one over ten times higher in 1 (2%), by 300,000 times, and over ten times lower in 2.", "DFT refines only the potential's lowest saddle for a stage, unless that fails. "], "molecules": {"Ir(acac)(CO)2": {"spin": "singlet", "charges_e": ["Ir +0.09"], "dipole_D": 4.24, "symmetry_number": 2}, "PH3": {"spin": "singlet", "reacting_bonds": ["P–H 1.42 Å, order 0.98"], "charges_e": ["P +0.02"], "dipole_D": 0.72, "symmetry_number": 3}, "IrH(acac)(PH2)(CO)2": {"spin": "singlet", "reacting_bonds": ["Ir–P 2.39 Å, order 0.89", "Ir–H 1.58 Å, order 0.86"], "charges_e": ["Ir +0.17"], "dipole_D": 2.88, "symmetry_number": 1}}, "the_parted_bond_in_the_product": "P–H 2.77 Å, order 0.04", "reaction_enthalpy_at_298_K_kJ_mol": {"ωB97M-V": -21.7, "PW6B95-D3(BJ)": -6.7, "PBE0-D3(BJ)": -19.1, "r²SCAN-D4": -22.0, "range": "15.3 kJ/mol, 88% of their mean size", "signs": "agree"}, "of_which_zero_point_kJ_mol": 6.9, "reaction_entropy_at_298_K_J_mol_K": -142.5, "ωB97M-V_reaction_free_energy_at_1_bar_kJ_mol": {"100 °C": 32.0, "200 °C": 46.8, "300 °C": 61.4, "400 °C": 75.9}, "paths": [{"whole_spin": "singlet", "tries": 160, "path": "The lowest found. A lower one may exist.", "stages": [{"saddle_between": "the reactants' complex and the product, by descents in DFT", "imaginary_mode_cm-1": "250i", "enthalpy_over_the_free_reactants_at_298_K_kJ_mol": {"ωB97M-V": 84.3, "PW6B95-D3(BJ)": 89.5, "PBE0-D3(BJ)": 77.1, "r²SCAN-D4": 74.2, "range": "15.3 kJ/mol, 19% of their mean size", "signs": "agree"}, "of_which_zero_point_kJ_mol": -0.2, "entropy_at_298_K_J_mol_K": -142.1, "parting": ["P–H 1.61 Å, order 0.65"], "forming": ["Ir–P 2.61 Å, order 0.43", "Ir–H 1.74 Å, order 0.36"], "charge_on_the_first_reactants_atoms_e": -0.01, "structure_Å": "Ir 0.00 0.00 0.00; C -0.53 -4.30 1.11; H -1.48 -4.50 0.58; H 0.28 -4.70 0.49; H -0.56 -4.81 2.08; C -0.38 -2.80 1.23; O -0.12 -2.19 0.16; C -0.53 -2.21 2.52; H -0.75 -2.89 3.34; C -0.35 -0.87 2.85; C -0.43 -0.44 4.29; H 0.53 0.00 4.59; H -1.20 0.34 4.39; H -0.67 -1.28 4.96; O -0.10 0.11 2.05; C 0.10 -0.11 -1.85; O 0.15 -0.20 -2.99; C 1.42 1.22 0.05; O 2.26 2.00 0.10; P -2.59 -0.28 0.14; H -1.50 0.90 0.00; H -3.03 0.45 1.28; H -3.30 0.52 -0.79"}]}], "rates": {"°C": [100, 200, 300, 400], "log10_rate_constant_cm3_per_molecule_and_s": {"ωB97M-V": [-25.7, -23.1, -21.3, -20.1], "PW6B95-D3(BJ)": [-26.4, -23.7, -21.8, -20.5], "PBE0-D3(BJ)": [-24.7, -22.3, -20.7, -19.5], "r²SCAN-D4": [-24.3, -22.0, -20.4, -19.3], "range": [2.1, 1.7, 1.4, 1.2]}, "ωB97M-V_log10_chance_per_collision": [-16.3, -13.7, -12.0, -10.8], "ωB97M-V_limited_at_300_°C_by": "a saddle", "ωB97M-V_tunnelling_factor_at_the_highest_saddle": [1.0, 1.0, 1.0, 1.0]}, "doubts": ["A single product has to lose its energy in collisions, so at a reactor's low pressure the rate can be far lower, or the product may fall apart in another way."], "run_times": ["search over shapes, conformers and spins, with the learned potential OrbMol-v2, 3 runs (4 to 23 atoms): 14 to 225 s each on 4 vCPUs (AMD EPYC, Intel Xeon).", "ωB97X-D3(BJ) relaxations and vibrations, and single points in four functionals, in PySCF, 2 runs (19 to 23 atoms): 1,615 to 4,417 s each on 16 vCPUs (AMD EPYC).", "ωB97X-D3(BJ) relaxations and vibrations, and single points in four functionals, in PySCF (4 atoms): 21 s on 4 vCPUs (AMD EPYC).", "search for a reaction's path, with the learned potential OrbMol-v2, 2 runs (23 atoms): 991 to 1,348 s each on 16 vCPUs (AMD EPYC).", "ωB97X-D3(BJ) saddle search and vibrations, and single points in four functionals, in PySCF (23 atoms): 5,890 s on 16 vCPUs (Intel Xeon)."]}